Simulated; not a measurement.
{"formula": "BiSb2", "space_group": "Cm", "property": "relaxed structure and formation energy", "method": {"name": "r²SCAN+rVV10", "program": "our DFT code", "known_error": "On layered crystals in our tests, it missed measured formation enthalpies by 0.08 eV per atom and volumes by 1.9% on average. Its competing phases and elements may have used any of our builds. Put on one zero, their energies agreed within 0.13 meV per atom in nine of ten, but about one magnetic run in fifty ended in another state."}, "notes": ["A learned potential took the relaxation's first steps, and DFT finished it. No distortion of lower symmetry was looked for, except any that an order of spins or orbitals brings, so the crystal may be unstable against one.", "The hull is built from a list of measured and predicted phases of these elements, in the same method. Most of those were relaxed by a learned potential and then loosely by DFT, which in a few left the potential's cell as it was.", "Without spin–orbit coupling, which lowers free atoms of Tl, Pb, Bi and Po, the cohesive energy is too high.", "A label such as Bi1 counts that element's sites, in the structure's order.", "The formation energy is relative to rhombohedral Bi and rhombohedral Sb.", "Our list of phases has no other structure of this formula, so none was compared."], "caution": "Some of these results are doubtful; see the notes after them.", "values": {"formation_energy_eV_per_atom": -0.002, "energy_above_hull_meV_per_atom": null, "cohesive_energy_eV_per_atom": 2.71, "band_gap_eV": 0.0, "states_at_fermi_level_per_eV_per_atom": 0.05, "unenhanced_sommerfeld_coefficient_mJ_per_K2_per_mol_of_atoms": 0.11, "density_g_per_cm3": 7.73, "volume_Å3_per_atom": 32.42, "magnetic_order": "none", "formation_energy_with_spin_orbit_eV_per_atom": 0.018, "band_gap_with_spin_orbit_eV": 0.0, "states_at_fermi_level_with_spin_orbit_per_eV_per_atom": null, "dimensions_of_bonding": 2, "is_polar": true, "nearest_neighbours_Å": {"Sb–Sb": 2.9, "Bi–Sb": 2.99}, "neighbours": {"Bi1": "6 Sb (3 at 2.99 to 3.00 and 3 at 3.45 to 3.46 Å) [octahedron, uneven bonds, angles 79 to 96°]", "Bi2": "6 Sb (3 at 2.99 to 3.00 and 3 at 3.45 to 3.46 Å) [octahedron, uneven bonds, angles 79 to 96°]", "Sb1": "3 Sb (2 at 2.93 and 1 at 3.48 Å) and 3 Bi (1 at 2.99 and 2 at 3.45 Å)", "Sb2": "3 Sb (1 at 2.90 and 2 at 3.41 Å) and 3 Bi (2 at 3.00 and 1 at 3.45 Å)", "Sb3": "6 Sb (3 at 2.90 to 2.93 and 3 at 3.41 to 3.48 Å) [octahedron, uneven bonds, angles 77 to 97°]", "Sb4": "6 Bi (1 at 2.99, 2 at 3.00 and 3 at 3.46 Å) [octahedron, uneven bonds, angles 79 to 96°]"}, "lowest_mixture_of_other_formulas": null, "energy_above_that_mixture_meV_per_atom": null}, "measured": ["Measured on Sb2Bi (R-3m): density 7.864 g/cm³ (282.85 K, specific gravity of Bi-Sb alloy)."], "structure": {"cell": {"a": 8.156, "b": 4.403, "c": 10.844, "beta": 92.53}, "sites": [["Bi", "2a", 0, 0, 0], ["Bi", "2a", 0.3347, 0, 0.6608], ["Sb", "2a", 0.045, 0, 0.4813], ["Sb", "2a", 0.3762, 0, 0.1594], ["Sb", "2a", 0.6606, 0, 0.3296], ["Sb", "2a", 0.7119, 0, 0.82]], "relaxed_in": "r²SCAN+rVV10", "before_relaxation": {"source": "a guess, made by putting other elements into another crystal's structure, and relaxing or resizing it with learned potentials", "space_group": "Cm", "cell": {"a": 8.314, "b": 4.393, "c": 10.912, "beta": 93.64}, "sites": [["Bi", "2a", 0, 0, 0], ["Bi", "2a", 0.3345, 0, 0.6617], ["Sb", "2a", 0.0492, 0, 0.4783], ["Sb", "2a", 0.3807, 0, 0.1566], ["Sb", "2a", 0.6618, 0, 0.3295], ["Sb", "2a", 0.7156, 0, 0.8174]]}}, "notes_on_the_results": {"notes": ["The values with spin–orbit coupling rest on a further run, with no atom moved. All the others leave it out. In our tests on six compounds, our DFT code and VASP differed by 0.01 eV per atom on average in the coupling's effect on the formation energy. Its states at the Fermi level have no value with spin–orbit coupling, since the further runs, on their own k-points, don't agree well enough with the ground state.", "The states at the Fermi level are averaged over about 0.1 eV. Its bands overlap so little that this average may be what gives it most of them, so they and the Sommerfeld coefficient are only rough.", "The strongest bonds, judged by their lengths, form layers, and the shortest contact between those is Sb–Sb at 3.41 Å.", "The relaxed crystal is itself among the listed phases, one built by analogy with a form of Y₃Bi₂Sb.", "No moments survive from a start with parallel spins.", "It has no gap, as the valence and conduction bands overlap, by at least 0.14 eV.", "With spin–orbit coupling it has no gap, as the valence and conduction bands overlap by at least 0.18 eV. Without it there is none, as they overlap by at least 0.14 eV. The two overlaps come from different k-points, so a change in them needn't all be the coupling's.", "Its bands, in r²SCAN+rVV10, touch or overlap only slightly, and that functional can close a real gap."]}, "run_times": {"relaxation_and_ground_state": ["The learned potential PET-MAD, first guess at the structure, which DFT may not use (6 atoms): 16 s on 4 vCPUs (AMD EPYC).", "Our DFT code, r²SCAN+rVV10 single point, 2 runs (6 atoms): 12 s (192 k-points, light settings) and 18 s (64 k-points, spin-polarised) on 4 vCPUs (AMD EPYC).", "Our DFT code, r²SCAN+rVV10 single point (6 atoms, 192 k-points, spin-polarised, light settings): 9 s on 16 vCPUs (AMD EPYC).", "Our DFT code, r²SCAN+rVV10 relaxation, 3 runs (6 atoms): from 14 s (98 k-points, 10 steps) to 26 s (484 k-points, 7 steps) on 16 vCPUs (AMD EPYC), summing to 60 s.", "Our DFT code, r²SCAN+rVV10 single point with band energies, 3 runs (6 atoms, 243 k-points): from 10 s (bands at 46 k-points) to 29 s (bands at 1,084 k-points) on 16 vCPUs (AMD EPYC), summing to 54 s.", "Our DFT code, r²SCAN+rVV10 single point with band energies (6 atoms, 243 k-points, bands at 30 k-points): 23 s on 4 vCPUs (AMD EPYC).", "Our DFT code, r²SCAN+rVV10 single point with density of states (6 atoms, 144 k-points, 1,152-point k-mesh for the density of states): 22 s on 16 vCPUs (AMD EPYC).", "Our DFT code, r²SCAN+rVV10+SOC single point with density of states (6 atoms, 144 k-points, 1,152-point k-mesh for the density of states): 54 s on 16 vCPUs (AMD EPYC).", "Our DFT code, r²SCAN+rVV10+SOC single point with band energies (6 atoms, 144 k-points, bands at 12 k-points): 16 s on 16 vCPUs (AMD EPYC).", "Together these used 62 vCPU-minutes."]}}